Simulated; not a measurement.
{"formula": "Ba12GaSi3S20", "space_group": "Pm", "property": "Bader charges", "method": {"name": "r²SCAN+rVV10, with Bader's analysis of the density", "program": "our DFT code", "known_error": "In our tests on over 100 crystals, our DFT code's and VASP's mean charges of an element differed by 0.01 e in the median, and by about 0.3 e at most, in perchlorates, where our DFT code's match a calculation with all the electrons."}, "notes": ["Sites are numbered by element in the order of the structure's list, and are given only where an element's atoms differ by 0.05 e or more.", "A Bader charge is not an oxidation state: in a salt it's usually smaller, and in an alloy it also counts how the atoms share the space.", "Our own script averages the atoms' charges, and gives any maximum of the density on a bond between two like atoms of a non-metal or metalloid to those atoms.", "The remaining notes are on the crystal's structure and ground state.", "Where the moments lie on non-metals, the gap in r²SCAN+rVV10 can be far narrower than a hybrid functional's.", "r²SCAN+rVV10 can choose the wrong magnetic order, or give one to a crystal that really has none."], "values": {"mean_charges_e": {"Ba": 1.5, "Ga": 1.26, "Si": 2.72, "S": -1.37}, "charges_of_unlike_sites_e": {"S1": -1.04, "S2": -1.4, "S3": -1.43, "S4": -1.45, "S5": -1.23, "S6": -1.1, "S7": -1.45, "S8": -1.45, "S9": -1.45, "S10": -1.42, "S11": -1.42, "S12": -1.44, "S13": -1.45, "S14": -1.44, "S15": -1.23, "S16": -1.45}, "mean_basin_volumes_Å3": {"Ba": 26.3, "Ga": 11.4, "Si": 5.2, "S": 31.3}}, "structure": {"cell": {"a": 8.531, "b": 9.551, "c": 11.904, "beta": 91.03}, "sites": [["Ba", "1a", 0, 0, 0], ["Ba", "1a", 0.2964, 0, 0.4854], ["Ba", "1b", 0.4968, 0.5, 0.4464], ["Ba", "1b", 0.7785, 0.5, 0.9479], ["Ba", "2c", 0.3174, 0.2748, 0.7882], ["Ba", "2c", 0.4743, 0.2298, 0.1535], ["Ba", "2c", 0.8042, 0.2387, 0.6474], ["Ba", "2c", 0.9655, 0.269, 0.2917], ["Ga", "1a", 0.7047, 0, 0.3799], ["Si", "1a", 0.5825, 0, 0.8699], ["Si", "1b", 0.0846, 0.5, 0.5687], ["Si", "1b", 0.1971, 0.5, 0.0675], ["S", "1a", 0.0691, 0, 0.7263], ["S", "1a", 0.2122, 0, 0.2335], ["S", "1a", 0.3682, 0, 0.9569], ["S", "1a", 0.5397, 0, 0.6938], ["S", "1a", 0.7529, 0, 0.1927], ["S", "1a", 0.935, 0, 0.4816], ["S", "1b", 0.0403, 0.5, 0.7447], ["S", "1b", 0.2398, 0.5, 0.2438], ["S", "1b", 0.4076, 0.5, 0.9774], ["S", "1b", 0.5707, 0.5, 0.706], ["S", "1b", 0.712, 0.5, 0.2016], ["S", "1b", 0.8728, 0.5, 0.4755], ["S", "2c", 0.0772, 0.3143, 0.024], ["S", "2c", 0.2043, 0.3145, 0.5286], ["S", "2c", 0.5808, 0.1979, 0.4182], ["S", "2c", 0.7029, 0.1851, 0.9129]], "relaxed_in": "r²SCAN+rVV10", "starting_structure": "a guess, made by putting other elements into another crystal's structure, and relaxing or resizing it with learned potentials"}, "ground_state": {"method": "r²SCAN+rVV10", "program": "our DFT code", "energy_above_hull_meV_per_atom": 15, "magnetic_order": "antiferromagnetic"}, "run_times": {"this_property": ["Our DFT code, r²SCAN+rVV10 single point with Bader charges (72 atoms, 24 k-points, spin-polarised): 8.1 min on 16 vCPUs (AMD EPYC)."]}}